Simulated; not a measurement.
{"series": "Adsorption of compounds of Ru on amorphous SiO₂ with 4.1 Si–CH₃ per nm², beyond DFT", "what_changes": "the ligands", "about": "These values are gathered from the members' own records, and the series may have further members that aren't given here. A pair of members is compared in the methods that have both. The methods disagree on it if two put it in opposite orders, each by more than any stated margin, and it's otherwise too close to tell if one is within that margin. Signs are counted likewise. A percentage is null where the mean size is within the margin. Agreement between methods doesn't show that they're right.", "quantities": [{"quantity": "adsorption energy, in eV", "methods_and_checks": ["Plane-wave PAW DFT, with one adsorbate in a periodic slab's cell. A learned potential proposed the poses, r²SCAN+rVV10 relaxed the best, and the other functionals took its lowest structure, which they relaxed again on metals and left as it was elsewhere, so another form may be lower in them. Each value is for the lowest structure found in which the adsorbate stays whole, counted from the clean slab and the free adsorbate, and is negative for binding. A member that reacted in every start, or in effect in its lowest structure, is missing. Reactions weren't searched for and no barrier was calculated, so a member with no remark on a lower product may be only metastable too. Members can also differ in their cell, as each one's coverage shows, and unlike surfaces in their slab's thickness and in how fully they're ended. The methods beyond DFT are single points on r²SCAN+rVV10's structures. The RPA takes the whole slab and PBEsol's orbitals, and rSE adds renormalised single excitations. A CCSD(T)-corrected value is RPA+rSE's on the slab, or failing that r²SCAN+rVV10's, plus CCSD(T)'s difference from it on a capped cluster."], "members": [{"member": "RuO4", "note": "0.7 per nm²; no bond to the surface, reaching below the outermost atoms; the search also met a lower product of a reaction, at -3.29 eV in r²SCAN+rVV10; in r²SCAN+rVV10 its class is unchecked against measurements; in CCSD(T) its class is unchecked against measurements", "CCSD(T)-corrected": -0.54, "RPA+rSE": -0.53, "RPA": -0.39, "r²SCAN+rVV10": -0.55, "rev-vdW-DF2": -0.43, "RPBE-D3": -0.57, "HSE06-D3": -0.65, "ωB97M-V": -0.54}, {"member": "RuCp2", "note": "0.7 per nm²; no bond to the surface; in r²SCAN+rVV10 its class is unchecked against measurements; in RPA+rSE its class is unchecked against measurements", "RPA+rSE": -0.49, "RPA": -0.4, "r²SCAN+rVV10": -0.52, "rev-vdW-DF2": -0.46, "RPBE-D3": -0.53, "HSE06-D3": -0.59, "ωB97M-V": -0.6}], "agreement": {"margin": 0.05, "all methods": {"on_each_member's_sign": {"agree": 2, "disagree": 0}, "on_each_pair's_order": {"agree": 0, "disagree": 1}}, "RPA against RPA+rSE": {"on_each_member's_sign": {"agree": 2, "disagree": 0}, "on_each_pair's_order": {"agree": 0, "disagree": 0, "too_close_to_tell": 1}, "mean_difference": 0.115, "mean_absolute_difference_as_percent_of_the_mean_size": 22.5, "mean_absolute_difference_in_changes_between_members_as_percent_of_their_mean_size": null}, "r²SCAN+rVV10 against RPA+rSE": {"on_each_member's_sign": {"agree": 2, "disagree": 0}, "on_each_pair's_order": {"agree": 0, "disagree": 0, "too_close_to_tell": 1}, "mean_difference": -0.025, "mean_absolute_difference_as_percent_of_the_mean_size": 4.9, "mean_absolute_difference_in_changes_between_members_as_percent_of_their_mean_size": null}, "rev-vdW-DF2 against RPA+rSE": {"on_each_member's_sign": {"agree": 2, "disagree": 0}, "on_each_pair's_order": {"agree": 0, "disagree": 0, "too_close_to_tell": 1}, "mean_difference": 0.065, "mean_absolute_difference_as_percent_of_the_mean_size": 12.7, "mean_absolute_difference_in_changes_between_members_as_percent_of_their_mean_size": null}, "RPBE-D3 against RPA+rSE": {"on_each_member's_sign": {"agree": 2, "disagree": 0}, "on_each_pair's_order": {"agree": 0, "disagree": 0, "too_close_to_tell": 1}, "mean_difference": -0.04, "mean_absolute_difference_as_percent_of_the_mean_size": 7.8, "mean_absolute_difference_in_changes_between_members_as_percent_of_their_mean_size": null}, "HSE06-D3 against RPA+rSE": {"on_each_member's_sign": {"agree": 2, "disagree": 0}, "on_each_pair's_order": {"agree": 0, "disagree": 0, "too_close_to_tell": 1}, "mean_difference": -0.11, "mean_absolute_difference_as_percent_of_the_mean_size": 21.6, "mean_absolute_difference_in_changes_between_members_as_percent_of_their_mean_size": null}, "ωB97M-V against RPA+rSE": {"on_each_member's_sign": {"agree": 2, "disagree": 0}, "on_each_pair's_order": {"agree": 0, "disagree": 0, "too_close_to_tell": 1}, "mean_difference": -0.06, "mean_absolute_difference_as_percent_of_the_mean_size": 11.8, "mean_absolute_difference_in_changes_between_members_as_percent_of_their_mean_size": null}}}]}